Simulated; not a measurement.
{"material": "P6₃/mmc BN(0001) on P6₃/mmc Al₅C₃N(0001)", "family": "junctions of semiconductors and insulators", "design": {"substrate": "Al5C3N", "film": "BN", "fit": 1}, "method": "One abrupt interface between two stoichiometric slabs in vacuum, at 0 K, with the film strained to the substrate. Indices are on the axes of each space group's standard setting. Each crystal was relaxed beforehand in r²SCAN+rVV10 in VASP. The learned potential PET-MAD ranked its faces and endings, and with D3 chose the arrangement, and but for magnetic metals and some other magnets set the film's thinning and inner displacements and each slab's far face, which DFT holds as they are. r²SCAN+rVV10 in our DFT code (PAW, 480 eV, dipole correction) relaxed up to 6 Å on each side of the interface, and the same atoms of each slab alone, for up to three pairs of endings. The values are those of the pair with the highest work of separation less the cost of its two cuts, which is the potential's less what the bare slabs gain in DFT. Band edges are those of the unstrained bulk crystals in HSE06, plus any spin–orbit shift from r²SCAN in VASP, lined up by the atoms' potentials in each slab's middle, and followed to the interface along any field there.", "check_against_measurements": {"summary": "The valence offsets were compared with published measurements on 103 pairs, whatever face was measured, and the conduction offsets on 40, many of them derived from measured gaps. They were 0.91 and 0.93 eV off (root mean square). Half of the valence offsets were within 0.38 eV, but 19 missed by over 1 eV, and the worst by 3.9 eV. Sorted afterwards, those with a face that is said to be made neutral by a partly filled plane, or with a warning of a field, did no better than predicting no change, and those with a gap of over 6 eV were about 1.2 eV off. The work and the dipole are unchecked. About a fifth of the library was added after this comparison: most of its magnets, ordered alloys and semimetals, every crystal of over 24 atoms, and those with Pr, Nd or a noble gas.", "properties": {"valence offset": {"bar": "missed, with a mean error in a change of 0.92 eV, against a bar of 0.35 and 1.76 for predicting no change", "least_change_taken_as_resolved": "0.95 eV"}, "conduction offset": {"bar": "missed, with a mean error in a change of 0.70 eV, against a bar of 0.35 and 1.42 for predicting no change", "least_change_taken_as_resolved": "0.95 eV"}}}, "warnings": ["Nothing tests how far the two crystals would react in time, or whether this interface could be grown. Other faces, endings or oxygen contents can give very different values."], "substrate": {"formula": "Al5C3N", "space_group": "P6_3/mmc", "lattice_lengths_A": [3.322, 3.322, 20.757], "face": "(0001)", "cells_in_the_ending": 1, "outer_planes_before_relaxing": "AlC, Al at 2.2 Å", "on_the_relaxed_bare_face": "each element's outermost atom lies at a depth of 0.0 Å for Al, 0.2 Å for C and 8.4 Å for N", "hse06_gap_eV": 2.3, "r2scan_rvv10_gap_without_spin_orbit_coupling_eV": 1.8, "spin_orbit_coupling_included": false, "bare_ionisation_energy_eV": 4.83, "bare_electron_affinity_eV": 2.53}, "film": {"formula": "BN", "space_group": "P6_3/mmc", "lattice_lengths_A": [2.502, 2.502, 6.471], "face": "(0001)", "cells_in_the_ending": 1, "outer_planes_before_relaxing": "BN, BN at 3.2 Å", "on_the_relaxed_bare_face": "each element's outermost atom lies at a depth of 0.0 Å for B and 0.0 Å for N", "note": "The lattice lengths are the unstrained crystal's, and the bare levels the strained film's.", "hse06_gap_eV": 5.52, "r2scan_rvv10_gap_without_spin_orbit_coupling_eV": 4.72, "spin_orbit_coupling_included": false, "bare_ionisation_energy_eV": 6.66, "bare_electron_affinity_eV": 1.15}, "fit": "7 cells of BN(0001) on 4 of Al₅C₃N(0001), with [1-540] along [11-20], in 38.2 Å² and 156 atoms; the film is strained by +0.4% and +0.4% in the plane and +0.5% along its normal", "values": {"valence_offset_eV": -2.15, "conduction_offset_eV": 1.07, "work_of_separation_J_per_m2": 0.38, "shortest_distance_across_A": 3.39, "interface_dipole_eV": -0.31, "alignment": "straddling (type I), with the lower conduction edge in Al₅C₃N and the higher valence edge in Al₅C₃N"}, "standard_errors": {"valence_offset_eV": 0.27, "conduction_offset_eV": 0.27, "interface_dipole_eV": 0.05, "shortest_distance_across_A": 0.01}, "definitions": {"valence_offset_eV": "The film's valence edge less the substrate's.", "conduction_offset_eV": "The film's conduction edge less the substrate's.", "work_of_separation_J_per_m2": "The energy to part the interface into two relaxed slabs, with the film still strained.", "shortest_distance_across_A": "The shortest distance between an atom of the substrate and one of the film.", "interface_dipole_eV": "How far joining raises the film's levels against the substrate's, from where a common vacuum level puts them.", "standard_errors": "Rough allowances for tied endings, a field in a slab, charge in r²SCAN's bands or a semimetal's gap on the k-mesh. They aren't statistical, and leave out the method's own error."}, "search": ["the learned potential PET-MAD, with D3's dispersion, relaxed 32 placings of 2 pairs of endings, and has a work of separation of 0.24 J/m² for this one", "Al₅C₃N ends, before relaxing and in one cell of its face, in AlC, Al at 2.2 Å", "BN ends, before relaxing and in one cell of its face, in BN, BN at 3.2 Å"], "other_endings": ["in the same DFT with Al₅C₃N ending in AlN, AlC at 2.1 Å, which ranks 0.00 J/m² behind: valence offset −1.61 eV, conduction offset +1.61 eV, dipole −0.21 eV and work of separation 0.38 J/m², with a bare ionisation energy of 5.27 eV for Al₅C₃N and B–N nearest across (its joined cell's furthest atom, of B, moved 0.11 Å)", "another pair of endings ties with the first, in this ranking or in the potential's alone, so its values could have come first"], "bonding": "shortest distance across 3.39 Å (N–Al, the film's atom first); contacts within 1.17 times their covalent radii and 0.7 Å of both atoms' shortest: none", "structure": {"cell_A": [[6.645, 0.0, 0.0], [-3.322, 5.754, 0.0], [0.0, 0.0, 53.76]], "symbols": "Al N Al C Al C Al C Al Al N Al C Al C Al C Al Al N Al C Al C Al C Al Al N Al C Al C Al C Al Al N Al C Al C Al C Al Al N Al C Al C Al C Al Al N Al C Al C Al C Al Al N Al C Al C Al C Al B N B N B N B N B N B N B N B N B N B N B N B N B N B N B N B N B N B N B N B N B N B N B N B N B N B N B N B N B N B N B N B N B N B N B N B N B N B N B N B N B N B N", "substrate_atoms": 72, "positions_from_the_learned_potential_A": [[1.66, 0.96, 7.54], [-3.32, 5.75, 7.4], [3.32, 5.75, 9.43], [1.66, 0.96, 9.75], [1.66, 0.96, 11.66], [0.0, 0.0, 12.65], [-0.0, 1.92, 13.64], [-0.0, 1.92, 15.56], [0.0, 0.0, 15.85], [-0.0, 1.92, 17.84], [0.0, 0.0, 17.84], [0.0, 0.0, 19.83], [-0.0, 1.92, 20.12], [0.0, 1.92, 22.03], [3.32, 5.75, 23.02], [1.66, 0.96, 24.02], [1.66, 0.96, 25.97], [3.32, 5.75, 26.18], [0.0, 3.83, 7.54], [-1.66, 2.87, 7.4], [4.98, 2.87, 9.43], [0.0, 3.83, 9.75], [0.0, 3.84, 11.66], [-1.66, 2.88, 12.65], [-1.66, 4.8, 13.64], [-1.66, 4.8, 15.56], [-1.66, 2.88, 15.85], [-1.66, 4.8, 17.84], [-1.66, 2.88, 17.84], [-1.66, 2.88, 19.83], [-1.66, 4.8, 20.12], [-1.66, 4.79, 22.03], [4.98, 2.88, 23.02], [-0.0, 3.84, 24.02], [-0.0, 3.83, 25.97], [4.98, 2.88, 26.18], [4.98, 0.96, 7.54], [0.0, 5.75, 7.4], [0.0, 5.75, 9.43], [4.99, 0.96, 9.75], [4.98, 0.96, 11.66], [3.32, 0.0, 12.65], [3.32, 1.92, 13.64], [3.32, 1.92, 15.56], [3.32, 0.0, 15.85], [3.32, 1.92, 17.84], [3.32, 0.0, 17.84], [3.32, 0.0, 19.83], [3.32, 1.92, 20.12], [3.32, 1.92, 22.03], [3.32, 0.0, 23.02], [4.98, 0.96, 24.02], [4.98, 0.96, 25.97], [-0.0, 5.75, 26.19], [3.32, 3.83, 7.54], [1.66, 2.87, 7.4], [1.66, 2.87, 9.43], [3.32, 3.83, 9.75], [3.32, 3.84, 11.66], [1.66, 2.88, 12.65], [1.66, 4.8, 13.64], [1.66, 4.8, 15.56], [1.66, 2.88, 15.85], [1.66, 4.8, 17.84], [1.66, 2.88, 17.84], [1.66, 2.88, 19.83], [1.66, 4.8, 20.12], [1.66, 4.79, 22.03], [1.66, 2.88, 23.02], [3.32, 3.84, 24.02], [3.32, 3.84, 25.97], [1.66, 2.88, 26.18], [1.4, 1.65, 46.36], [0.93, 3.02, 46.36], [0.92, 3.01, 43.02], [1.39, 1.64, 43.02], [1.39, 1.65, 39.65], [0.92, 3.02, 39.65], [0.92, 3.02, 36.4], [1.39, 1.65, 36.4], [1.4, 1.66, 33.05], [0.92, 3.03, 33.05], [0.91, 3.03, 29.66], [1.39, 1.66, 29.66], [-0.5, 3.29, 46.36], [-0.97, 4.66, 46.36], [-0.98, 4.65, 43.02], [-0.51, 3.28, 43.02], [-0.51, 3.29, 39.65], [-0.98, 4.66, 39.65], [-0.98, 4.66, 36.4], [-0.51, 3.29, 36.4], [-0.5, 3.3, 33.05], [-0.98, 4.67, 33.04], [-0.99, 4.68, 29.63], [-0.51, 3.31, 29.66], [5.67, 0.83, 46.36], [5.2, 2.2, 46.36], [5.19, 2.19, 43.02], [5.66, 0.82, 43.02], [5.66, 0.83, 39.65], [5.19, 2.2, 39.65], [5.19, 2.2, 36.4], [5.66, 0.83, 36.4], [5.67, 0.84, 33.05], [5.19, 2.21, 33.04], [5.18, 2.21, 29.66], [5.66, 0.84, 29.66], [-2.4, 4.94, 46.36], [0.45, 0.55, 46.36], [0.44, 0.54, 43.02], [-2.41, 4.93, 43.02], [-2.41, 4.94, 39.65], [0.44, 0.55, 39.65], [0.44, 0.55, 36.4], [-2.41, 4.94, 36.4], [-2.4, 4.95, 33.04], [0.45, 0.56, 33.04], [0.44, 0.57, 29.66], [-2.41, 4.95, 29.64], [3.77, 2.47, 46.36], [3.3, 3.84, 46.36], [3.29, 3.83, 43.02], [3.76, 2.46, 43.02], [3.76, 2.47, 39.65], [3.29, 3.84, 39.65], [3.29, 3.84, 36.4], [3.76, 2.47, 36.4], [3.77, 2.48, 33.04], [3.29, 3.85, 33.04], [3.29, 3.85, 29.64], [3.76, 2.48, 29.64], [3.3, 0.01, 46.36], [2.82, 1.38, 46.36], [2.81, 1.37, 43.02], [-0.03, 5.75, 43.02], [3.29, 0.01, 39.65], [2.82, 1.38, 39.65], [2.82, 1.38, 36.4], [3.29, 0.01, 36.4], [3.29, 0.01, 33.04], [2.82, 1.38, 33.04], [2.81, 1.39, 29.63], [3.28, 0.02, 29.61], [1.88, 4.12, 46.36], [1.4, 5.49, 46.36], [1.39, 5.48, 43.02], [1.86, 4.11, 43.02], [1.87, 4.12, 39.65], [1.39, 5.49, 39.65], [1.39, 5.49, 36.4], [1.87, 4.12, 36.4], [1.87, 4.13, 33.04], [1.4, 5.5, 33.04], [1.39, 5.5, 29.63], [1.86, 4.13, 29.64]], "relaxed_positions_A": [[1.66, 0.96, 7.54], [-3.32, 5.75, 7.4], [3.32, 5.75, 9.43], [1.66, 0.96, 9.75], [1.66, 0.96, 11.66], [0.0, 0.0, 12.65], [0.0, 1.92, 13.64], [0.0, 1.92, 15.56], [0.0, 0.0, 15.85], [0.0, 1.92, 17.84], [0.0, 0.0, 17.84], [0.0, 0.0, 19.83], [0.0, 1.92, 20.12], [-0.0, 1.92, 22.04], [3.32, 5.75, 23.03], [1.66, 0.96, 24.04], [1.66, 0.96, 25.98], [3.32, 5.75, 26.2], [0.0, 3.83, 7.54], [-1.66, 2.87, 7.4], [4.98, 2.87, 9.43], [0.0, 3.83, 9.75], [0.0, 3.84, 11.66], [-1.66, 2.88, 12.65], [-1.66, 4.8, 13.64], [-1.66, 4.8, 15.56], [-1.66, 2.88, 15.85], [-1.66, 4.8, 17.84], [-1.66, 2.88, 17.84], [-1.66, 2.88, 19.83], [-1.66, 4.8, 20.12], [-1.66, 4.8, 22.04], [4.98, 2.88, 23.03], [0.0, 3.84, 24.04], [-0.0, 3.84, 25.98], [4.98, 2.88, 26.2], [4.98, 0.96, 7.54], [0.0, 5.75, 7.4], [0.0, 5.75, 9.43], [4.99, 0.96, 9.75], [4.98, 0.96, 11.66], [3.32, 0.0, 12.65], [3.32, 1.92, 13.64], [3.32, 1.92, 15.56], [3.32, 0.0, 15.85], [3.32, 1.92, 17.84], [3.32, 0.0, 17.84], [3.32, 0.0, 19.83], [3.32, 1.92, 20.12], [3.32, 1.92, 22.04], [3.32, -0.0, 23.03], [4.98, 0.96, 24.04], [4.98, 0.96, 25.98], [-0.0, 5.75, 26.22], [3.32, 3.83, 7.54], [1.66, 2.87, 7.4], [1.66, 2.87, 9.43], [3.32, 3.83, 9.75], [3.32, 3.84, 11.66], [1.66, 2.88, 12.65], [1.66, 4.8, 13.64], [1.66, 4.8, 15.56], [1.66, 2.88, 15.85], [1.66, 4.8, 17.84], [1.66, 2.88, 17.84], [1.66, 2.88, 19.83], [1.66, 4.8, 20.12], [1.66, 4.8, 22.04], [1.66, 2.88, 23.03], [3.32, 3.84, 24.04], [3.32, 3.84, 25.97], [1.66, 2.88, 26.2], [1.4, 1.66, 46.23], [0.93, 3.03, 46.23], [0.92, 3.02, 42.88], [1.39, 1.65, 42.88], [1.39, 1.66, 39.51], [0.92, 3.03, 39.51], [0.92, 3.03, 36.26], [1.39, 1.66, 36.26], [1.39, 1.66, 32.96], [0.92, 3.03, 32.97], [0.91, 3.03, 29.66], [1.39, 1.66, 29.66], [-0.5, 3.3, 46.23], [-0.97, 4.67, 46.23], [-0.98, 4.66, 42.88], [-0.51, 3.29, 42.88], [-0.5, 3.3, 39.51], [-0.98, 4.67, 39.51], [-0.98, 4.67, 36.26], [-0.5, 3.3, 36.26], [-0.5, 3.3, 32.96], [-0.98, 4.67, 32.97], [-0.99, 4.68, 29.63], [-0.51, 3.31, 29.67], [5.67, 0.84, 46.23], [5.2, 2.21, 46.23], [5.19, 2.2, 42.88], [5.66, 0.83, 42.88], [5.67, 0.84, 39.51], [5.19, 2.21, 39.51], [5.19, 2.21, 36.26], [5.67, 0.84, 36.26], [5.67, 0.84, 32.96], [5.19, 2.21, 32.97], [5.19, 2.21, 29.66], [5.66, 0.84, 29.67], [-2.39, 4.95, 46.23], [0.45, 0.56, 46.23], [0.44, 0.55, 42.88], [-2.4, 4.94, 42.88], [-2.4, 4.95, 39.51], [0.44, 0.56, 39.51], [0.44, 0.56, 36.26], [-2.4, 4.95, 36.26], [-2.4, 4.95, 32.97], [0.44, 0.56, 32.97], [0.44, 0.57, 29.66], [-2.41, 4.95, 29.64], [3.78, 2.48, 46.23], [3.3, 3.85, 46.23], [3.29, 3.84, 42.88], [3.77, 2.47, 42.88], [3.77, 2.48, 39.51], [3.29, 3.85, 39.51], [3.29, 3.85, 36.26], [3.77, 2.48, 36.26], [3.77, 2.48, 32.96], [3.29, 3.85, 32.97], [3.29, 3.85, 29.64], [3.76, 2.48, 29.64], [3.3, 0.01, 46.23], [2.83, 1.38, 46.23], [2.82, 1.37, 42.88], [-0.03, 5.76, 42.88], [3.29, 0.01, 39.51], [2.82, 1.38, 39.51], [2.82, 1.38, 36.26], [3.29, 0.01, 36.26], [3.29, 0.01, 32.97], [2.82, 1.38, 32.96], [2.81, 1.39, 29.63], [3.29, 0.02, 29.61], [1.88, 4.12, 46.23], [1.4, 5.49, 46.23], [1.39, 5.48, 42.88], [1.87, 4.11, 42.88], [1.87, 4.12, 39.51], [1.39, 5.49, 39.51], [1.39, 5.49, 36.26], [1.87, 4.12, 36.26], [1.87, 4.12, 32.97], [1.39, 5.49, 32.97], [1.39, 5.5, 29.64], [1.86, 4.13, 29.64]], "largest_force_eV_per_A": 0.022}, "run_times": ["structure search with the learned potential PET-MAD and D3 (156 atoms): 376 s on 16 vCPUs (AMD EPYC).", "r²SCAN+rVV10 potentials and edges of a bulk crystal in our DFT code, 2 runs (4 to 18 atoms): 3 to 10 s each on 16 vCPUs (AMD EPYC).", "HSE06 band edges of a bulk crystal in our DFT code, 2 runs (4 to 18 atoms): 4 to 8 s each on 16 vCPUs (AMD EPYC).", "r²SCAN+rVV10 relaxation of a slab in our DFT code, 5 runs (72 to 156 atoms): 30 to 266 s each on 16 vCPUs (AMD EPYC, Intel Xeon).", "r²SCAN+rVV10 single point of a slab in our DFT code, 5 runs (72 to 156 atoms): 17 to 364 s each on 16 vCPUs (AMD EPYC, Intel Xeon)."]}